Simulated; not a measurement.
{"formula": "Rb2Li14Sn3O14", "space_group": "Immm", "property": "band gap", "method": {"name": "HSE06, without phonons or spin–orbit coupling, but for the values that name the coupling", "program": "dft", "known_error": "In our tests on crystals other than halides to which it gave 4 to 6 eV, HSE06 missed 14 measured band gaps by 0.4 eV on average, nearly always too narrow, and 28 edges of absorption by as much, either way."}, "notes": ["The change that spin–orbit coupling makes to the gap is from HSE06 made self-consistent with it."], "values": {"band_gap_eV": 5.14, "gap_type": "direct", "valence_top_at": "Γ", "conduction_bottom_at": "Γ", "least_direct_gap_eV": 5.14, "band_gap_with_spin_orbit_eV": 5.14, "least_direct_gap_with_spin_orbit_eV": 5.14}, "structure": {"cell": {"a": 7.187, "b": 7.778, "c": 12.445}, "sites": [["Rb", "4e", 0.2674, 0, 0], ["Li", "4g", 0, 0.3407, 0], ["Li", "8l", 0, 0.3552, 0.2706], ["Li", "16o", 0.2274, 0.3418, 0.1357], ["Sn", "2c", 0.5, 0.5, 0], ["Sn", "4i", 0, 0, 0.2311], ["O", "4f", 0.2125, 0.5, 0], ["O", "8l", 0, 0.1781, 0.3733], ["O", "8l", 0, 0.2107, 0.1324], ["O", "8m", 0.2847, 0, 0.2454]], "relaxed_in": "r²SCAN", "starting_structure": "a guess, made by putting other elements into another crystal's structure, and relaxing or resizing it with learned potentials"}, "ground_state": {"method": "r²SCAN", "program": "dft", "energy_above_hull_meV_per_atom": 0, "band_gap_eV": 4.11, "band_gap_with_spin_orbit_eV": 4.11, "magnetic_order": "none"}, "run_times": {"this_property": ["HSE06 single point with band energies, 2 runs (33 atoms, 16 k-points): 13 s (bands at 1 k-point) and 30 s (bands at 4 k-points) on 16 vCPUs (AMD EPYC).", "HSE06+SOC single point with band energies (33 atoms, 16 k-points, bands at 1 k-point): 54 s on 32 vCPUs (AMD EPYC).", "Together these used 40 vCPU-minutes."]}}